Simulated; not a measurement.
{"material": "amorphous Ge₁₉Si₁₅Se₆₆", "family": "chalcogenide glasses", "design": {"Ge": 19, "As": 0, "Sb": 0, "Si": 15, "Ga": 0, "chalcogens": {"Se": 100}}, "nominal_atomic_percent": {"Ge": 19, "Si": 15, "Se": 66.0}, "method": "One small cell of this glass, which a learned potential quenched from the melt. r²SCAN-D3 in the DFT code relaxed the atoms without spin, in a cell whose volume the potential had set, and HSE06 was run on the result. A gap lies between a cell's highest filled and lowest empty levels at Γ. The gap without tail states leaves about four orbitals per hundred atoms out of each band. The formation energy is from the elements' crystals, with no correction. The quench is many orders of magnitude faster than any real melt's, and the glass has no hydrogen or pores, so a deposited film may be denser or lighter. This composition may crystallise or unmix when it is really melted. In tests r²SCAN-D3 lowered the potential's resting cells by 20 to 75 meV/atom, so the potential's structures are approximate.", "check_against_measurements": "None of these values has been checked against measurements.", "atoms_in_the_cell": {"Ge": 15, "Se": 52, "Si": 12}, "shows_crystalline_order": false, "formation_energy_ev_per_atom": -0.266, "r2scan_gap_ev": 1.086, "r2scan_gap_without_tail_states_ev": 1.593, "hse06_gap_ev": 1.572, "hse06_gap_without_tail_states_ev": 2.172, "relaxation": {"converged": true, "steps": 12, "energy_change_ev": -1.323, "largest_force_left_ev_per_angstrom": 0.048}, "structure_from_the_learned_potential": {"cubic_cell_side_angstrom": 13.738, "positions_angstrom": {"Ge": [[4.334, 5.916, 8.019], [11.197, 2.023, 1.425], [13.696, 5.557, 12.052], [9.356, 3.349, 4.138], [10.84, 10.812, 8.4], [8.994, 7.92, 9.58], [13.001, 13.362, 13.06], [8.225, 4.955, 7.172], [12.172, 8.803, 10.965], [2.514, 7.273, 12.549], [0.132, 1.102, 2.485], [10.114, 5.635, 11.444], [5.447, 11.734, 5.117], [11.364, 2.09, 6.238], [8.922, 2.685, 9.298]], "Se": [[7.827, 9.307, 1.873], [1.649, 5.434, 13.717], [9.327, 3.381, 11.535], [5.5, 9.333, 5.833], [9.124, 1.402, 5.41], [13.336, 8.082, 1.776], [6.845, 3.467, 8.415], [0.006, 5.072, 7.524], [9.002, 0.266, 9.381], [10.419, 3.947, 7.895], [10.845, 13.231, 8.143], [7.748, 7.267, 7.663], [9.167, 10.274, 9.992], [1.422, 1.75, 8.13], [5.896, 7.972, 1.652], [2.877, 8.433, 3.564], [13.447, 3.542, 10.815], [2.386, 11.272, 6.258], [13.346, 13.595, 10.683], [11.173, 6.818, 9.501], [2.862, 9.307, 13.692], [0.879, 5.599, 4.076], [6.33, 13.537, 11.127], [11.541, 4.007, 4.644], [10.054, 9.851, 6.377], [2.974, 12.473, 9.753], [7.803, 11.958, 4.364], [3.027, 1.789, 11.505], [12.471, 11.024, 13.483], [9.127, 3.106, 1.781], [7.638, 12.797, 0.776], [4.682, 11.483, 2.762], [4.77, 6.918, 11.958], [8.203, 7.018, 11.624], [11.712, 0.218, 2.875], [3.551, 4.378, 6.26], [10.955, 10.437, 3.02], [13.211, 3.277, 1.719], [1.147, 11.312, 2.557], [11.024, 0.952, 13.064], [0.782, 7.494, 10.82], [3.057, 4.776, 9.888], [6.54, 10.003, 12.197], [7.748, 4.951, 4.842], [1.174, 0.342, 0.493], [13.27, 8.537, 5.62], [11.634, 5.93, 13.23], [12.969, 10.009, 8.991], [12.731, 12.276, 5.752], [1.542, 0.684, 4.359], [2.41, 7.72, 7.262], [3.996, 12.51, 13.48]], "Si": [[1.757, 5.71, 6.19], [5.053, 8.7, 13.376], [0.679, 7.851, 3.771], [3.266, 9.214, 5.653], [6.894, 11.351, 2.4], [1.171, 3.836, 9.061], [4.079, 13.516, 11.44], [1.683, 0.592, 10.099], [6.155, 12.134, 12.922], [11.873, 10.268, 5.09], [0.991, 12.194, 4.658], [12.923, 10.336, 1.883]]}}, "structure_relaxed_by_dft": {"cubic_cell_side_angstrom": 13.738, "positions_angstrom": {"Ge": [[4.29, 5.995, 7.853], [11.079, 2.143, 1.644], [0.028, 5.469, 12.006], [9.127, 3.493, 4.178], [10.895, 10.893, 8.454], [9.119, 7.76, 9.555], [12.966, 13.406, 13.184], [8.114, 4.804, 7.273], [12.197, 8.814, 11.024], [2.485, 7.437, 12.394], [0.049, 1.13, 2.622], [10.275, 5.493, 11.381], [5.686, 11.736, 5.194], [11.347, 1.976, 5.736], [8.872, 2.586, 9.4]], "Se": [[7.901, 9.143, 1.533], [1.804, 5.463, 13.548], [9.841, 3.177, 11.503], [5.437, 9.292, 6.187], [8.978, 1.374, 5.126], [13.496, 8.112, 1.594], [6.777, 3.581, 8.834], [0.106, 4.737, 7.268], [8.725, 0.169, 9.302], [10.209, 3.741, 7.809], [10.743, 13.307, 8.139], [7.976, 7.195, 7.581], [9.283, 10.098, 10.035], [1.336, 1.523, 8.277], [5.931, 7.958, 1.177], [2.928, 8.469, 3.553], [13.427, 3.555, 10.701], [2.485, 11.307, 6.194], [13.174, 13.721, 10.84], [11.298, 6.693, 9.497], [2.829, 9.471, 13.505], [0.751, 5.609, 3.961], [6.284, 0.241, 11.493], [11.225, 4.306, 4.743], [10.117, 9.853, 6.473], [2.959, 12.402, 10.157], [8.08, 11.649, 4.396], [2.828, 1.807, 11.724], [12.681, 10.99, 13.394], [9.052, 3.333, 1.758], [7.801, 12.761, 0.938], [4.912, 11.159, 2.859], [4.627, 7.217, 11.464], [8.344, 6.841, 11.6], [11.56, 0.534, 3.369], [3.731, 4.528, 5.909], [10.995, 10.571, 2.943], [13.151, 3.3, 1.773], [1.098, 11.341, 2.632], [10.831, 0.656, 13.536], [0.712, 7.411, 10.709], [3.097, 4.739, 9.68], [6.308, 10.392, 11.926], [7.364, 4.884, 5.017], [1.095, 0.413, 0.605], [13.156, 8.509, 5.409], [11.754, 5.848, 13.208], [13.018, 10.103, 9.089], [12.709, 12.313, 5.76], [1.601, 0.717, 4.409], [2.248, 7.62, 7.154], [4.083, 12.684, 0.103]], "Si": [[1.803, 5.602, 5.99], [5.024, 8.886, 13.022], [0.732, 7.86, 3.646], [3.308, 9.168, 5.667], [7.107, 11.14, 2.464], [1.232, 3.725, 8.976], [4.037, 13.629, 11.759], [1.615, 0.497, 10.306], [6.228, 12.366, 13.134], [11.828, 10.316, 5.053], [0.997, 12.225, 4.715], [12.959, 10.331, 1.834]]}}, "run_times": ["a learned potential's quench at 0.5 K/ps in LAMMPS, 4 melts to a run, 4 runs (400 atoms): 5,430 to 5,755 s each on 4 vCPUs (AMD EPYC).", "a learned potential's quench of 6 small cells in LAMMPS (80 atoms): 171 s on 4 vCPUs (AMD EPYC).", "r²SCAN-D3 relaxation, 6 runs (79 to 80 atoms): 98 to 399 s each on 16 vCPUs (AMD EPYC, Intel Xeon).", "r²SCAN-D3 single point, 6 runs (79 to 80 atoms): 11 to 28 s each on 16 vCPUs (Intel Xeon).", "HSE06 single point, 5 runs (79 to 80 atoms): 34 to 111 s each on 16 vCPUs (AMD EPYC, Intel Xeon).", "HSE06 single point (80 atoms): 525 s on 16 vCPUs (Intel Xeon)."]}